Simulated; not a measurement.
{"material": "amorphous Si₆₈Sr₃₂ oxynitride with 14% N", "family": "silicate, aluminate and oxynitride glasses", "design": {"Al": 0, "Mg": 0, "Sr": 32, "La": 0, "Y": 0, "Sc": 0, "Ta": 0, "Ti": 0, "nitrogen": 14}, "nominal_atomic_percent": {"Si": 26.46, "Sr": 12.45, "O": 52.54, "N": 8.55}, "method": "One small cell of this glass, which a learned potential quenched from the melt. r²SCAN in the DFT code relaxed the atoms without spin, in a cell whose volume the potential had set, and HSE06 was run on the result. A gap lies between a cell's highest filled and lowest empty levels at Γ, so tail and defect states count. The formation energy is from the elements' crystals and O₂ and N₂ molecules, with no correction. The quench is many orders of magnitude faster than any real melt's, and the glass has no hydrogen or pores, so a deposited film may be denser or lighter. This composition may crystallise, unmix or lose nitrogen when it is really melted.", "check_against_measurements": "None of these values has been checked against measurements.", "atoms_in_the_cell": {"N": 6, "O": 43, "Si": 21, "Sr": 10}, "shows_crystalline_order": false, "formation_energy_ev_per_atom": -2.818, "r2scan_gap_ev": 3.468, "hse06_gap_ev": 4.4, "relaxation": {"converged": true, "steps": 10, "energy_change_ev": -0.13, "largest_force_left_ev_per_angstrom": 0.048}, "structure_from_the_learned_potential": {"cubic_cell_side_angstrom": 10.535, "positions_angstrom": {"N": [[3.216, 5.735, 5.617], [1.236, 1.682, 6.001], [3.205, 5.865, 8.448], [2.053, 4.97, 3.133], [10.479, 6.633, 2.359], [4.33, 3.499, 4.079]], "O": [[7.976, 10.524, 3.457], [9.06, 10.371, 5.799], [0.483, 4.89, 8.333], [6.669, 10.108, 0.12], [2.439, 2.716, 1.643], [7.306, 3.044, 7.392], [9.4, 8.43, 4.008], [5.709, 7.741, 9.968], [3.795, 8.419, 5.353], [4.022, 1.423, 5.867], [7.392, 1.981, 9.733], [5.261, 1.5, 8.258], [4.354, 9.804, 9.398], [6.584, 9.037, 6.064], [2.735, 0.927, 8.067], [2.274, 3.65, 9.793], [3.159, 3.445, 7.156], [7.63, 6.957, 2.712], [4.577, 4.062, 0.625], [7.815, 5.458, 8.262], [10.47, 5.4, 4.815], [1.699, 7.403, 4.141], [4.59, 8.941, 1.499], [0.284, 0.118, 3.953], [9.103, 8.739, 1.385], [9.119, 0.659, 0.557], [9.314, 5.842, 0.068], [6.974, 1.677, 1.72], [1.52, 7.84, 6.698], [2.774, 1.079, 3.735], [7.703, 2.561, 4.077], [7.681, 5.012, 5.688], [3.82, 1.573, 10.44], [0.183, 4.111, 1.376], [1.488, 6.015, 0.058], [0.601, 2.635, 3.508], [5.387, 5.011, 7.124], [5.482, 0.951, 3.746], [0.945, 10.098, 1.238], [8.743, 8.499, 7.493], [4.591, 6.092, 3.26], [7.577, 0.384, 7.724], [10.153, 9.261, 9.595]], "Si": [[1.273, 1.392, 4.365], [5.309, 9.165, 0.084], [3.363, 3.083, 0.343], [0.101, 5.728, 0.933], [3.708, 4.977, 7.102], [10.102, 9.824, 0.546], [7.031, 1.346, 3.321], [2.576, 7.378, 5.561], [9.333, 10.027, 4.235], [2.731, 1.948, 6.728], [7.545, 0.911, 0.44], [3.6, 5.011, 4.024], [9.079, 7.614, 2.585], [6.836, 1.711, 8.207], [7.889, 9.621, 6.754], [4.026, 0.833, 9.051], [0.847, 6.067, 3.697], [4.194, 1.868, 4.304], [6.998, 4.707, 7.101], [1.863, 5.129, 9.153], [1.355, 3.595, 2.41]], "Sr": [[8.157, 7.678, 9.72], [9.498, 3.264, 5.447], [4.068, 6.302, 0.736], [6.676, 4.712, 3.422], [4.875, 7.867, 7.574], [5.822, 8.439, 3.817], [9.875, 6.486, 6.837], [0.598, 9.915, 7.552], [2.447, 9.365, 2.725], [9.202, 3.784, 9.528]]}}, "structure_relaxed_by_dft": {"cubic_cell_side_angstrom": 10.535, "positions_angstrom": {"N": [[3.221, 5.769, 5.62], [1.238, 1.667, 6.032], [3.218, 5.868, 8.463], [2.074, 4.994, 3.123], [10.473, 6.628, 2.341], [4.331, 3.515, 4.115]], "O": [[7.954, 10.532, 3.403], [9.006, 10.368, 5.753], [0.51, 4.818, 8.375], [6.67, 10.086, 0.13], [2.465, 2.7, 1.679], [7.337, 3.014, 7.391], [9.397, 8.466, 3.93], [5.696, 7.766, 9.906], [3.766, 8.461, 5.285], [4.02, 1.421, 5.906], [7.432, 1.938, 9.727], [5.279, 1.519, 8.276], [4.33, 9.843, 9.422], [6.555, 9.0, 6.076], [2.741, 0.991, 8.136], [2.383, 3.669, 9.853], [3.1, 3.478, 7.15], [7.625, 6.922, 2.718], [4.625, 4.085, 0.787], [7.829, 5.438, 8.227], [10.483, 5.431, 4.814], [1.687, 7.431, 4.129], [4.59, 8.912, 1.486], [0.25, 0.164, 3.954], [9.054, 8.654, 1.298], [9.107, 0.618, 0.647], [9.322, 5.837, 0.074], [6.908, 1.681, 1.701], [1.563, 7.866, 6.71], [2.778, 1.092, 3.774], [7.69, 2.567, 4.03], [7.65, 4.966, 5.649], [3.932, 1.614, 10.505], [0.214, 4.113, 1.38], [1.491, 6.015, 0.043], [0.636, 2.662, 3.542], [5.384, 4.968, 7.12], [5.477, 0.978, 3.775], [0.914, 9.955, 1.264], [8.77, 8.475, 7.432], [4.6, 6.106, 3.265], [7.563, 0.335, 7.719], [10.101, 9.325, 9.56]], "Si": [[1.274, 1.397, 4.387], [5.307, 9.16, 0.076], [3.439, 3.106, 0.433], [0.118, 5.723, 0.922], [3.706, 4.994, 7.104], [10.071, 9.777, 0.547], [7.009, 1.351, 3.3], [2.57, 7.406, 5.535], [9.307, 10.047, 4.194], [2.735, 1.961, 6.76], [7.538, 0.887, 0.453], [3.61, 5.031, 4.035], [9.062, 7.595, 2.55], [6.86, 1.689, 8.205], [7.879, 9.588, 6.724], [4.046, 0.885, 9.102], [0.853, 6.086, 3.681], [4.2, 1.891, 4.351], [6.987, 4.683, 7.075], [1.895, 5.1, 9.171], [1.387, 3.602, 2.419]], "Sr": [[8.146, 7.642, 9.659], [9.479, 3.298, 5.38], [4.05, 6.318, 0.704], [6.619, 4.684, 3.327], [4.753, 7.99, 7.564], [5.8, 8.335, 3.832], [9.954, 6.46, 6.863], [0.571, 9.912, 7.526], [2.495, 9.396, 2.739], [9.179, 3.804, 9.527]]}}, "run_times": ["a learned potential's quench at 7 K/ps in LAMMPS, 4 melts to a run, 4 runs (398 to 401 atoms): 2,812 to 3,632 s each on 4 vCPUs (AMD EPYC).", "a learned potential's quench of 6 small cells in LAMMPS (77 atoms): 198 s on 4 vCPUs (AMD EPYC).", "r²SCAN relaxation, 6 runs (77 to 82 atoms): 27 to 88 s each on 16 vCPUs (AMD EPYC, Intel Xeon).", "r²SCAN single point, 6 runs (77 to 82 atoms): 5 to 9 s each on 16 vCPUs (AMD EPYC, Intel Xeon).", "HSE06 single point, 6 runs (77 to 82 atoms): 12 to 34 s each on 16 vCPUs (AMD EPYC, Intel Xeon)."]}